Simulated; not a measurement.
{"reaction": "IrCl3 + HI → IrHCl3I", "what": "Oxidative addition in the gas: the metal inserts into the I–H bond of HI.", "about": "One reaction of two uncharged molecules in the gas. The first is a precursor for atomic layer or chemical vapour deposition, a fragment of one or the product of its earlier exchanges, and the other a co-reactant, etchant, by-product or radical that it may meet. Such reactions run where doses overlap, and are only analogues of those on a surface. The reaction was listed by rule, so the same pair may react faster in another way, and its molecules may never have been made. Each is taken as a monomer, though some, such as BH3 and many of Al's, dimerise. Formulas show which atoms are joined, and no multiple bonds.", "method": {"program": "PySCF 2.15.1, in Gaussian basis sets with density fitting. Elements beyond Kr have scalar-relativistic core potentials, and lighter ones no relativity.", "search": "The learned potential OrbMol-v2 searched each molecule's shapes, conformers and spins. It sought the path from random guesses with the bonds half made, and by drawing the free molecules together, and followed each saddle down on both sides. Isomers of one complex are taken to interconvert freely.", "structures": "The lowest few forms of each molecule and the lowest path's saddles were relaxed in ωB97X-D3(BJ), in def2-TZVP with def2-SVP on C and H. So were that path's intermediates, and the reactants' complex and the deepest one where the potential binds them by over 34 kJ/mol, in one whole spin. That functional also gave the harmonic vibrations (by finite differences), the dipoles, the Mayer bond orders and the Hirshfeld charges, whose free atoms are spherical, spin-restricted Hartree–Fock ones.", "energies": "Single points on those structures in def2-TZVPD, with no counterpoise correction. ωB97M-V is the main method, and each molecule has the spin that is lowest in it. Open shells are unrestricted, and so is a singlet saddle, pair's complex or molecule with a partly filled d shell, where ωB97X-D3(BJ) finds that lower. Those states were tested for stability only in that functional, from which the others start. The d⁰ molecules of Cr, Ru and Os were tested too, unless a doubt says otherwise, but are taken as open shells only where all four functionals prefer that by 8 kJ/mol or more, since exact exchange favours it. Other singlet molecules are restricted and untested. r²SCAN has no exact exchange, and usually puts barriers too low. Spin–orbit coupling is left out, but for the levels of free O, OH and halogen atoms, which are from separate first-order PBE0 runs in our DFT code.", "CCSD(T)": "On restricted Hartree–Fock orbitals with a frozen core, in def2-TZVPP, plus MP2's change on going to def2-QZVPP. It isn't extrapolated to a complete basis. Transition metals' outer s and p shells, and the d shells of Ga to Br and In to I, are correlated in these valence bases with no counterpoise correction, which overbinds their saddles and complexes (by up to 26 kJ/mol, or 39%, in a few tests in MP2).", "thermal_terms": "Ideal gases at 1 bar, of rigid rotors with unscaled harmonic vibrations, each in one conformer. The entropy of modes under about 100 cm⁻¹ is damped by Grimme's formula. All the methods share these terms.", "rates": "Transition-state theory from the free reactants over each saddle, with Eckart's tunnelling. That is in series with their meeting, as hard spheres 5 Å across, and with the products' parting, by detailed balance with such a meeting (or for a single product, with its falling apart at kT/h). They're forward rates, in the limit of high pressure, with any complex in a steady state. An error of 10 kJ/mol changes one eightfold at 300 °C. The shared entropies' error can be tenfold too, and isn't in the spread."}, "known_errors": ["Against measurements on small molecules, ωB97M-V missed three of our five marks. Its reaction enthalpies are off by 7 kJ/mol on average (8%) in 27 cases with no transition metal, which passed, and by 20 (24%) in 14 with one, which missed. Its 16 rates of abstraction are off threefold on average, which passed. Its 12 other rates are off twentyfold, and their changes between like cases by 106%, which missed. The worst are its only two of transition metals: Ti(NMe2)4 with NH3 is ten million times too slow, for no known reason, and Fe(CO)4 with H2, which changes spin, 20,000 times too fast. Its 20 activation energies are off by 7 kJ/mol (42%), which missed. In that order CCSD(T), which lacks that Ti case, is off by 6%, 16%, elevenfold, eightfold and 21%. Four more cases have no calculated rate. Nearly all the rates are of silanes and germanes, and none is of Mo, W, Ru, Rh or Ir, nor of an exchange between centres, a silylation, an addition to an oxo or a transfer of O.", "In 47 random cases with a rate, most of them small, a separate search from other random starts gave one over ten times higher in 1 (2%), by 300,000 times, and over ten times lower in 2.", "DFT refines only the potential's lowest saddle for a stage, unless that fails. "], "molecules": {"IrCl3": {"spin": "triplet", "other_spins_over_it_kJ_mol": {"singlet": {"ωB97M-V": 14.1, "PW6B95-D3(BJ)": 18.3, "PBE0-D3(BJ)": 24.4, "r²SCAN-D4": 32.8}}, "charges_e": ["Ir +0.28"], "dipole_D": 1.08, "symmetry_number": 2}, "HI": {"spin": "singlet", "reacting_bonds": ["I–H 1.61 Å, order 0.99"], "charges_e": ["I -0.06"], "dipole_D": 0.51, "symmetry_number": 1}, "IrHCl3I": {"spin": "triplet", "other_spins_over_it_kJ_mol": {"singlet, as one determinant that mixes spins (⟨S²⟩ is 1.01 in ωB97M-V), so the pure spin's gap can be twice this": {"ωB97M-V": 5.1, "PW6B95-D3(BJ)": 5.0, "PBE0-D3(BJ)": 5.2, "r²SCAN-D4": 5.1}}, "reacting_bonds": ["Ir–I 2.62 Å, order 0.60", "Ir–H 1.52 Å, order 0.95"], "charges_e": ["Ir +0.21"], "dipole_D": 3.3, "symmetry_number": 1}}, "the_parted_bond_in_the_product": "I–H 2.98 Å, order 0.00", "reaction_enthalpy_at_298_K_kJ_mol": {"ωB97M-V": -61.1, "PW6B95-D3(BJ)": -71.3, "PBE0-D3(BJ)": -76.3, "r²SCAN-D4": -78.0, "CCSD(T)": -64.8, "range": "16.9 kJ/mol, 24% of their mean size", "signs": "agree"}, "of_which_zero_point_kJ_mol": 9.5, "reaction_entropy_at_298_K_J_mol_K": -140.9, "ωB97M-V_reaction_free_energy_at_1_bar_kJ_mol": {"100 °C": -8.4, "200 °C": 5.9, "300 °C": 20.1, "400 °C": 34.1}, "paths": [{"whole_spin": "triplet", "tries": 216, "path": "The lowest found. A lower one may exist.", "stages": [{"saddle_between": "the reactants' complex and the product, by descents in DFT", "imaginary_mode_cm-1": "620i", "enthalpy_over_the_free_reactants_at_298_K_kJ_mol": {"ωB97M-V": -33.9, "PBE0-D3(BJ)": -46.0, "r²SCAN-D4": -50.9, "range": "17.0 kJ/mol, 39% of their mean size", "signs": "agree"}, "of_which_zero_point_kJ_mol": 1.6, "entropy_at_298_K_J_mol_K": -141.1, "parting": ["I–H 1.66 Å, order 0.84"], "forming": ["Ir–I 2.75 Å, order 0.49", "Ir–H 2.16 Å, order 0.13"], "charge_on_the_first_reactants_atoms_e": -0.24, "spin_on_them": 2.0, "structure_Å": "Ir 0.00 0.00 0.00; Cl -1.54 0.30 -1.57; Cl 1.64 -0.49 1.42; Cl -0.34 1.99 0.91; I 0.33 -2.54 -1.01; H 1.13 -1.15 -1.43"}], "lowest_complexes_found": [{"what": "the reactants' complex", "enthalpy_over_the_free_reactants_at_298_K_kJ_mol": {"ωB97M-V": -79.6, "PW6B95-D3(BJ)": -74.6, "PBE0-D3(BJ)": -77.8, "r²SCAN-D4": -70.8, "range": "8.8 kJ/mol, 12% of their mean size", "signs": "agree"}, "entropy_at_298_K_J_mol_K": -136.7, "parting": ["I–H 1.62 Å, order 0.95"], "forming": ["Ir–I 2.60 Å, order 0.60", "Ir–H 3.26 Å, order 0.00"], "charge_on_the_first_reactants_atoms_e": -0.36, "spin_on_them": 1.95}]}], "rates": {"°C": [100, 200, 300, 400], "log10_rate_constant_cm3_per_molecule_and_s": {"ωB97M-V": [-9.7, -10.1, -10.5, -10.8], "PBE0-D3(BJ)": [-9.6, -9.6, -9.8, -10.0], "r²SCAN-D4": [-9.6, -9.6, -9.6, -9.8], "range": [0.1, 0.5, 0.9, 1.0]}, "ωB97M-V_log10_chance_per_collision": [-0.1, -0.5, -1.0, -1.3], "ωB97M-V_limited_at_300_°C_by": "a saddle", "ωB97M-V_tunnelling_factor_at_the_highest_saddle": [1.0, 1.0, 1.0, 1.0]}, "doubts": ["A single product has to lose its energy in collisions, so at a reactor's low pressure the rate can be far lower, or the product may fall apart in another way.", "An open 5d shell has strong spin–orbit coupling, which is left out, and can move these energies by tens of kJ/mol.", "Some of these results are doubtful; see the notes after them."], "notes_on_the_results": {"doubts": ["The triplet saddle didn't converge in PW6B95-D3(BJ).", "Its highest saddle lies below the free reactants in electronic energy, where transition-state theory overstates the rate. No barrier was sought on the way into the complex before it."]}, "run_times": ["search over shapes, conformers and spins, with the learned potential OrbMol-v2, 3 runs (2 to 6 atoms): 7 to 39 s each on 4 vCPUs (AMD EPYC, Intel Xeon).", "ωB97X-D3(BJ) relaxations and vibrations, and single points in four functionals, in PySCF, 2 runs (4 to 6 atoms): 2,136 to 4,480 s each on 16 vCPUs (AMD EPYC).", "ωB97X-D3(BJ) relaxations and vibrations, and single points in four functionals, in PySCF (2 atoms): 11 s on 4 vCPUs (AMD EPYC).", "search for a reaction's path, with the learned potential OrbMol-v2, 2 runs (6 atoms): 129 to 209 s each on 16 vCPUs (AMD EPYC).", "ωB97X-D3(BJ) single points along a path, in PySCF (6 atoms): 1,091 s on 8 vCPUs (Intel Xeon).", "ωB97X-D3(BJ) saddle search and vibrations, and single points in four functionals, in PySCF (6 atoms): 4,860 s on 8 vCPUs (AMD EPYC).", "ωB97X-D3(BJ) relaxation of a complex, its vibrations, and single points in four functionals, in PySCF, 2 runs (6 atoms): 1,098 to 1,386 s each on 8 vCPUs (AMD EPYC).", "CCSD(T) in a triple-zeta basis, and MP2 in that and a quadruple-zeta one, in PySCF, 2 runs (6 atoms): 5,626 to 5,926 s each on 16 vCPUs (AMD EPYC).", "CCSD(T) in a triple-zeta basis, and MP2 in that and a quadruple-zeta one, in PySCF (4 atoms): 628 s on 8 vCPUs (AMD EPYC).", "CCSD(T) in a triple-zeta basis, and MP2 in that and a quadruple-zeta one, in PySCF (2 atoms): 5 s on 4 vCPUs (AMD EPYC)."]}